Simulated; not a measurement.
{"formula": "Zr4RhPd3", "space_group": "Pm", "property": "orbital make-up of the electronic states", "method": {"name": "r²SCAN, with Löwdin's projections of the states", "program": "our DFT code", "known_error": "In our tests on 61 crystals, our DFT code and VASP agreed within 0.05 eV on a centre and 1 point on a share nine times in ten, but another choice of orbitals often changes a share by 10 to 60% of itself, and typically moves a centre by 0.1 eV, or by 0.3 for an early metal's d and 0.7 for a metal's p."}, "notes": ["Our DFT code projects the states on free atoms' orbitals, made orthogonal by Löwdin's method, and our own script averages over energy, so counts and shares are approximate.", "A shell's centre is the mean energy of the middle 80% of its filled states, over all its element's atoms, and its marks are the means around their 10% and 90% points. Its count includes its share of the bonds, so a formally empty shell has one too.", "Energies are from the Fermi level, and states are counted down to −12 eV, or −17 for Zr 4d. A shell may have gaps between its marks, so its centre is a mean and needn't be a level. Weight in a distant band can pull a mark far out, and the centre too.", "Densities of states are of both spins, and are converged to about 5%, except beside narrow peaks and in dips. Those at the Fermi level are averaged over about 0.1 eV, so beside a steep edge they take in its tail.", "The rest of the states lies in shells that aren't named, such as most elements' outer s, or in no orbital, as between the atoms. Most metals' empty p shells aren't projected on, so their neighbours' counts and shares take in part of that weight."], "values": {"filled_shells": {"Zr 4d": {"electrons_per_atom": 2.9, "centre_eV": -2.37, "lower_mark_eV": -4.9, "upper_mark_eV": -0.3}, "Rh 4d": {"electrons_per_atom": 8.3, "centre_eV": -3.04, "lower_mark_eV": -4.5, "upper_mark_eV": -1.9}, "Pd 4d": {"electrons_per_atom": 9.1, "centre_eV": -4.02, "lower_mark_eV": -5.0, "upper_mark_eV": -2.6}}, "states_at_the_fermi_level_per_eV_per_atom": 0.69, "mean_states_per_eV_per_atom_in_ranges_from_the_fermi_level": {"−1.5 to 0 eV": 0.61, "−0.3 to 0 eV": 0.79, "0 to 0.3 eV": 0.78, "0 to 1.5 eV": 0.97}, "shares_at_the_fermi_level_percent": {"Zr 4d": 70, "Pd 4d": 7, "Rh 4d": 4, "the rest": 19}, "states_at_the_fermi_level_per_eV_per_atom_of_its_element": {"Zr 4d": 0.98, "Rh 4d": 0.2, "Pd 4d": 0.13}}, "structure": {"cell": {"a": 5.443, "b": 4.403, "c": 6.267, "beta": 90.54}, "sites": [["Zr", "1a", 0, 0, 0], ["Zr", "1a", 0.2269, 0, 0.5023], ["Zr", "1b", 0.5109, 0.5, 0.1432], ["Zr", "1b", 0.7116, 0.5, 0.6563], ["Rh", "1a", 0.5252, 0, 0.8722], ["Pd", "1a", 0.7101, 0, 0.3739], ["Pd", "1b", 0.0221, 0.5, 0.2853], ["Pd", "1b", 0.2011, 0.5, 0.7785]], "relaxed_in": "r²SCAN", "starting_structure": "a guess, made by putting other elements into another crystal's structure, and relaxing or resizing it with learned potentials"}, "ground_state": {"method": "r²SCAN", "program": "our DFT code", "energy_above_hull_meV_per_atom": 1, "magnetic_order": "none"}, "notes_on_the_results": {"notes": ["Within 1.5 eV of the Fermi level the density of states, per eV and atom and averaged over about 0.1 eV, is highest (1.31) at +1.30 eV. Within 1.5 eV of the Fermi level it is lowest (0.39) at the lower end of that range."]}, "run_times": {"this_property": ["Our DFT code, r²SCAN single point with density of states (8 atoms, 336 k-points, 1,980-point k-mesh for the density of states): 79 s on 16 vCPUs (AMD EPYC)."]}}